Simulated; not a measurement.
{"material": "Pnma Sb₂Se₃(101) on Fm-3m CaF₂(110)", "family": "junctions of semiconductors and insulators", "design": {"substrate": "CaF2", "film": "Sb2Se3", "fit": 1}, "method": "One abrupt interface between two stoichiometric slabs in vacuum, at 0 K, with the film strained to the substrate. Indices are on the axes of each space group's standard setting. Each crystal was relaxed beforehand in r²SCAN+rVV10 in VASP. The learned potential PET-MAD ranked its faces and endings, and with D3 chose the arrangement, and but for magnetic metals and some other magnets set the film's thinning and inner displacements and each slab's far face, which DFT holds as they are. r²SCAN+rVV10 in our DFT code (PAW, 480 eV, dipole correction) relaxed up to 6 Å on each side of the interface, and the same atoms of each slab alone, for up to three pairs of endings. The values are those of the pair with the highest work of separation less the cost of its two cuts, which is the potential's less what the bare slabs gain in DFT. Band edges are those of the unstrained bulk crystals in HSE06, plus any spin–orbit shift from r²SCAN in VASP, lined up by the atoms' potentials in each slab's middle, and followed to the interface along any field there.", "check_against_measurements": {"summary": "The valence offsets were compared with published measurements on 103 pairs, whatever face was measured, and the conduction offsets on 40, many of them derived from measured gaps. They were 0.91 and 0.93 eV off (root mean square). Half of the valence offsets were within 0.38 eV, but 19 missed by over 1 eV, and the worst by 3.9 eV. Sorted afterwards, those with a face that is said to be made neutral by a partly filled plane, or with a warning of a field, did no better than predicting no change, and those with a gap of over 6 eV were about 1.2 eV off. The work and the dipole are unchecked. About a fifth of the library was added after this comparison: most of its magnets, ordered alloys and semimetals, every crystal of over 24 atoms, and those with Pr, Nd or a noble gas.", "properties": {"valence offset": {"bar": "missed, with a mean error in a change of 0.92 eV, against a bar of 0.35 and 1.76 for predicting no change", "least_change_taken_as_resolved": "0.95 eV"}, "conduction offset": {"bar": "missed, with a mean error in a change of 0.70 eV, against a bar of 0.35 and 1.42 for predicting no change", "least_change_taken_as_resolved": "0.95 eV"}}}, "known_limit": "Our DFT code often warns that a k-mesh, which is shifted off Γ, lacks the crystal's symmetry. For 107 bulk crystals with that warning, the HSE06 gaps were within 0.1 eV of VASP's. Its effect on the slabs is untested.", "warnings": ["Nothing tests how far the two crystals would react in time, or whether this interface could be grown. Other faces, endings or oxygen contents can give very different values."], "caution": "Some of these results are doubtful; see the notes after them.", "substrate": {"formula": "CaF2", "space_group": "Fm-3m", "lattice_lengths_A": [5.427, 5.427, 5.427], "face": "(110)", "cells_in_the_ending": 1, "outer_planes_before_relaxing": "CaF₂, CaF₂ at 1.9 Å", "on_the_relaxed_bare_face": "each element's outermost atom lies at a depth of 0.0 Å for F and 0.2 Å for Ca", "hse06_gap_eV": 9.49, "r2scan_rvv10_gap_without_spin_orbit_coupling_eV": 7.94, "spin_orbit_coupling_included": false, "bare_ionisation_energy_eV": 8.77, "bare_electron_affinity_eV": -0.72}, "film": {"formula": "Sb2Se3", "space_group": "Pnma", "lattice_lengths_A": [11.993, 3.991, 11.636], "face": "(101)", "cells_in_the_ending": 1, "outer_planes_before_relaxing": "Se, Se at 1.4 Å, Sb at 1.8 Å, SbSe at 2.2 Å", "on_the_relaxed_bare_face": "each element's outermost atom lies at a depth of 0.0 Å for Se and 1.7 Å for Sb", "note": "The lattice lengths are the unstrained crystal's, and the bare levels the strained film's.", "hse06_gap_eV": 1.34, "r2scan_rvv10_gap_without_spin_orbit_coupling_eV": 1.12, "spin_orbit_coupling_included": true, "bare_ionisation_energy_eV": 5.78, "bare_electron_affinity_eV": 4.44}, "fit": "1 cell of Sb₂Se₃(101) on 3 of CaF₂(110), with [010] along [1-10], in 62.5 Å² and 150 atoms; the film is strained by −2.6% and −3.9% in the plane and +2.6% along its normal", "values": {"valence_offset_eV": 3.17, "conduction_offset_eV": -4.98, "work_of_separation_J_per_m2": 0.21, "shortest_distance_across_A": 2.9, "interface_dipole_eV": 0.18, "alignment": "straddling (type I), with the lower conduction edge in Sb₂Se₃ and the higher valence edge in Sb₂Se₃"}, "standard_errors": {}, "definitions": {"valence_offset_eV": "The film's valence edge less the substrate's.", "conduction_offset_eV": "The film's conduction edge less the substrate's.", "work_of_separation_J_per_m2": "The energy to part the interface into two relaxed slabs, with the film still strained.", "shortest_distance_across_A": "The shortest distance between an atom of the substrate and one of the film.", "interface_dipole_eV": "How far joining raises the film's levels against the substrate's, from where a common vacuum level puts them."}, "search": ["the learned potential PET-MAD, with D3's dispersion, relaxed 32 placings, and has a work of separation of 0.25 J/m² for this one", "CaF₂ ends, before relaxing and in one cell of its face, in CaF₂, CaF₂ at 1.9 Å", "Sb₂Se₃ ends, before relaxing and in one cell of its face, in Se, Se at 1.4 Å, Sb at 1.8 Å, SbSe at 2.2 Å"], "other_endings": [], "bonding": "shortest distance across 2.90 Å (Se–F, the film's atom first); contacts within 1.17 times their covalent radii and 0.7 Å of both atoms' shortest: Se–Ca 3.2 per nm² at 3.16–3.20 Å", "structure": {"cell_A": [[3.837, 0.0, 0.0], [0.0, 16.281, 0.0], [0.0, 0.0, 60.48]], "symbols": "Ca F F Ca F F Ca F F Ca F F Ca F F Ca F F Ca F F Ca F F Ca F F Ca F F Ca F F Ca F F Ca F F Ca F F Ca F F Ca F F Ca F F Ca F F Ca F F Ca F F Ca F F Ca F F Ca F F Ca F F Ca F F Ca F F Ca F F Ca F F Ca F F Ca F F Se Se Sb Se Sb Sb Se Sb Se Se Se Se Sb Se Sb Sb Se Sb Se Se Se Se Sb Se Sb Sb Se Sb Se Se Se Se Sb Se Sb Sb Se Sb Se Se Se Se Sb Se Sb Sb Se Sb Se Se Se Se Sb Se Sb Sb Se Sb Se Se", "substrate_atoms": 90, "positions_from_the_learned_potential_A": [[1.92, 2.71, 7.65], [0.0, 4.0, 7.47], [0.0, 1.43, 7.46], [0.0, 16.28, 9.32], [1.92, 1.35, 9.43], [1.92, 4.08, 9.43], [1.92, 2.71, 11.34], [0.0, 4.07, 11.31], [0.0, 1.35, 11.31], [0.0, 0.0, 13.24], [1.92, 1.36, 13.24], [1.92, 4.07, 13.24], [1.92, 2.71, 15.16], [0.0, 4.07, 15.16], [0.0, 1.36, 15.16], [0.0, 0.0, 17.08], [1.92, 1.36, 17.08], [1.92, 4.07, 17.08], [1.92, 2.71, 18.99], [0.0, 4.07, 18.99], [0.0, 1.36, 18.99], [0.02, 16.27, 20.91], [1.94, 1.34, 20.93], [1.91, 4.06, 20.92], [1.93, 2.7, 22.9], [3.83, 4.04, 22.78], [0.04, 1.35, 22.82], [0.1, 0.03, 24.65], [2.0, 1.29, 24.77], [1.88, 4.12, 24.74], [1.92, 8.14, 7.65], [0.0, 9.43, 7.47], [0.0, 6.85, 7.46], [0.0, 5.43, 9.32], [1.92, 6.78, 9.43], [1.92, 9.5, 9.43], [1.92, 8.14, 11.34], [0.0, 9.5, 11.31], [0.0, 6.78, 11.31], [0.0, 5.43, 13.24], [1.92, 6.78, 13.24], [1.92, 9.5, 13.24], [1.92, 8.14, 15.16], [0.0, 9.5, 15.16], [0.0, 6.78, 15.16], [0.0, 5.43, 17.08], [1.92, 6.78, 17.08], [1.92, 9.5, 17.08], [1.92, 8.14, 18.99], [0.0, 9.5, 18.99], [0.0, 6.78, 18.99], [3.82, 5.42, 20.87], [1.89, 6.78, 20.89], [1.91, 9.52, 20.91], [1.87, 8.14, 22.84], [3.81, 9.5, 22.81], [3.77, 6.8, 22.73], [3.76, 5.43, 24.54], [1.8, 6.7, 24.59], [1.9, 9.52, 24.79], [1.92, 13.57, 7.65], [0.0, 14.85, 7.47], [0.0, 12.28, 7.46], [0.0, 10.85, 9.32], [1.92, 12.2, 9.43], [1.92, 14.93, 9.43], [1.92, 13.57, 11.34], [0.0, 14.92, 11.31], [0.0, 12.21, 11.31], [0.0, 10.85, 13.24], [1.92, 12.21, 13.24], [1.92, 14.92, 13.24], [1.92, 13.57, 15.16], [0.0, 14.92, 15.16], [0.0, 12.21, 15.16], [0.0, 10.85, 17.08], [1.92, 12.21, 17.08], [1.92, 14.92, 17.08], [1.92, 13.57, 18.99], [0.0, 14.92, 18.99], [0.0, 12.21, 18.99], [3.83, 10.87, 20.89], [1.92, 12.23, 20.96], [1.95, 14.9, 20.96], [1.96, 13.56, 22.98], [0.06, 14.91, 22.88], [0.02, 12.21, 22.88], [3.83, 10.8, 24.63], [1.92, 12.11, 24.88], [2.04, 14.94, 24.9], [0.97, 0.7, 53.02], [2.88, 3.83, 51.7], [2.89, 1.2, 51.31], [2.88, 7.26, 51.41], [0.96, 8.96, 50.83], [0.96, 4.6, 49.83], [2.88, 11.34, 49.77], [0.96, 13.48, 49.13], [0.97, 2.23, 48.82], [2.88, 15.29, 48.33], [0.96, 8.42, 48.24], [2.88, 5.28, 47.58], [2.88, 10.29, 47.41], [0.96, 12.45, 46.74], [2.88, 2.83, 46.72], [2.88, 14.69, 45.71], [0.96, 0.23, 45.49], [0.96, 6.1, 45.17], [0.96, 3.45, 44.8], [0.96, 9.21, 44.64], [2.88, 6.17, 43.31], [2.88, 11.91, 43.14], [2.88, 9.27, 42.78], [2.88, 15.12, 42.46], [0.96, 0.67, 42.25], [0.96, 12.54, 41.23], [2.88, 2.9, 41.21], [0.96, 5.05, 40.59], [0.96, 10.11, 40.35], [2.88, 6.87, 39.78], [0.96, 0.11, 39.61], [2.88, 13.16, 39.02], [2.88, 1.93, 38.79], [0.96, 4.07, 38.17], [2.88, 10.73, 38.15], [2.88, 6.31, 37.14], [0.96, 8.13, 36.92], [0.96, 13.99, 36.6], [0.96, 11.35, 36.23], [0.96, 0.82, 36.07], [2.88, 14.06, 34.74], [2.88, 3.53, 34.57], [2.88, 0.88, 34.21], [2.88, 6.74, 33.89], [0.96, 8.56, 33.68], [0.96, 4.16, 32.66], [2.72, 11.06, 32.42], [0.79, 13.12, 31.66], [0.97, 1.75, 31.7], [2.68, 14.94, 30.71], [0.83, 8.14, 31.02], [2.94, 4.82, 30.65], [2.73, 9.92, 30.09], [0.8, 12.0, 29.32], [2.99, 2.53, 29.44], [2.56, 14.43, 28.12], [0.64, 16.22, 27.77], [1.09, 6.01, 28.57], [1.0, 3.45, 27.63], [3.04, 7.14, 27.16]], "relaxed_positions_A": [[1.92, 2.71, 7.65], [0.0, 4.0, 7.47], [0.0, 1.43, 7.46], [0.0, 16.28, 9.32], [1.92, 1.35, 9.43], [1.92, 4.08, 9.43], [1.92, 2.71, 11.34], [0.0, 4.07, 11.31], [0.0, 1.35, 11.31], [0.0, 0.0, 13.24], [1.92, 1.36, 13.24], [1.92, 4.07, 13.24], [1.92, 2.71, 15.16], [0.0, 4.07, 15.16], [0.0, 1.36, 15.16], [0.0, 0.0, 17.08], [1.92, 1.36, 17.08], [1.92, 4.07, 17.08], [1.92, 2.71, 18.99], [0.0, 4.07, 18.99], [0.0, 1.36, 18.99], [0.02, 16.27, 20.9], [1.94, 1.34, 20.91], [1.91, 4.06, 20.9], [1.93, 2.71, 22.88], [3.83, 4.05, 22.77], [0.04, 1.35, 22.8], [0.09, 0.03, 24.63], [2.0, 1.28, 24.73], [1.88, 4.12, 24.71], [1.92, 8.14, 7.65], [0.0, 9.43, 7.47], [0.0, 6.85, 7.46], [0.0, 5.43, 9.32], [1.92, 6.78, 9.43], [1.92, 9.5, 9.43], [1.92, 8.14, 11.34], [0.0, 9.5, 11.31], [0.0, 6.78, 11.31], [0.0, 5.43, 13.24], [1.92, 6.78, 13.24], [1.92, 9.5, 13.24], [1.92, 8.14, 15.16], [0.0, 9.5, 15.16], [0.0, 6.78, 15.16], [0.0, 5.43, 17.08], [1.92, 6.78, 17.08], [1.92, 9.5, 17.08], [1.92, 8.14, 18.99], [0.0, 9.5, 18.99], [0.0, 6.78, 18.99], [3.82, 5.42, 20.87], [1.89, 6.78, 20.88], [1.91, 9.51, 20.9], [1.88, 8.14, 22.84], [3.81, 9.5, 22.8], [3.78, 6.8, 22.73], [3.76, 5.42, 24.54], [1.8, 6.69, 24.56], [1.9, 9.53, 24.76], [1.92, 13.57, 7.65], [0.0, 14.85, 7.47], [0.0, 12.28, 7.46], [0.0, 10.85, 9.32], [1.92, 12.2, 9.43], [1.92, 14.93, 9.43], [1.92, 13.57, 11.34], [0.0, 14.92, 11.31], [0.0, 12.21, 11.31], [0.0, 10.85, 13.24], [1.92, 12.21, 13.24], [1.92, 14.92, 13.24], [1.92, 13.57, 15.16], [0.0, 14.92, 15.16], [0.0, 12.21, 15.16], [0.0, 10.85, 17.08], [1.92, 12.21, 17.08], [1.92, 14.92, 17.08], [1.92, 13.57, 18.99], [0.0, 14.92, 18.99], [0.0, 12.21, 18.99], [3.84, 10.87, 20.89], [1.92, 12.22, 20.95], [1.94, 14.91, 20.95], [1.96, 13.56, 22.96], [0.06, 14.91, 22.86], [0.02, 12.21, 22.86], [3.83, 10.81, 24.62], [1.92, 12.12, 24.85], [2.04, 14.94, 24.88], [0.95, 0.67, 53.05], [2.87, 3.8, 51.74], [2.87, 1.17, 51.34], [2.86, 7.23, 51.44], [0.94, 8.93, 50.86], [0.95, 4.57, 49.86], [2.86, 11.31, 49.8], [0.94, 13.45, 49.16], [0.95, 2.2, 48.86], [2.86, 15.26, 48.36], [0.95, 8.39, 48.27], [2.87, 5.25, 47.62], [2.86, 10.26, 47.44], [0.94, 12.42, 46.77], [2.87, 2.8, 46.76], [2.87, 14.66, 45.74], [0.94, 0.2, 45.53], [0.94, 6.07, 45.21], [0.95, 3.42, 44.84], [0.95, 9.18, 44.67], [2.86, 6.14, 43.35], [2.86, 11.88, 43.18], [2.86, 9.24, 42.81], [2.86, 15.09, 42.5], [0.94, 0.64, 42.28], [0.94, 12.51, 41.26], [2.86, 2.87, 41.25], [0.94, 5.01, 40.62], [0.95, 10.08, 40.39], [2.86, 6.84, 39.81], [0.95, 0.08, 39.64], [2.86, 13.13, 39.06], [2.87, 1.9, 38.83], [0.94, 4.04, 38.2], [2.87, 10.7, 38.19], [2.87, 6.28, 37.17], [0.94, 8.1, 36.96], [0.94, 13.96, 36.64], [0.95, 11.32, 36.27], [0.95, 0.79, 36.1], [2.86, 14.03, 34.78], [2.86, 3.5, 34.61], [2.86, 0.85, 34.24], [2.86, 6.71, 33.93], [0.94, 8.53, 33.71], [0.94, 4.13, 32.69], [2.72, 11.05, 32.43], [0.79, 13.12, 31.65], [0.97, 1.75, 31.7], [2.68, 14.94, 30.68], [0.83, 8.1, 31.07], [2.93, 4.83, 30.68], [2.73, 9.89, 30.12], [0.8, 11.97, 29.34], [2.98, 2.56, 29.45], [2.57, 14.45, 28.09], [0.66, 16.23, 27.74], [1.09, 6.06, 28.57], [0.99, 3.51, 27.64], [3.05, 7.16, 27.14]], "largest_force_eV_per_A": 0.072}, "notes_on_the_results": {"warnings": ["The joined cell has rearranged, moving an atom of Se in Sb₂Se₃ by 1.8 Å, and another search could end elsewhere."]}, "run_times": ["structure search with the learned potential PET-MAD and D3 (150 atoms): 349 s on 16 vCPUs (AMD EPYC).", "r²SCAN+rVV10 potentials and edges of a bulk crystal in our DFT code, 2 runs (3 to 20 atoms): 9 to 27 s each on 16 vCPUs (AMD EPYC, Intel Xeon).", "HSE06 band edges of a bulk crystal in our DFT code, 2 runs (3 to 20 atoms): 5 to 43 s each on 16 vCPUs (AMD EPYC, Intel Xeon).", "r²SCAN+rVV10 relaxation of a slab in our DFT code, 3 runs (60 to 150 atoms): 57 to 415 s each on 16 vCPUs (AMD EPYC, Intel Xeon).", "r²SCAN+rVV10 single point of a slab in our DFT code, 3 runs (60 to 150 atoms): 32 to 367 s each on 16 vCPUs (AMD EPYC, Intel Xeon)."]}